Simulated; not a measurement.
{"formula": "CmSeBr", "space_group": "P2_1/c", "property": "Bader charges", "method": {"name": "r²SCAN+rVV10, with Bader's analysis of the density", "program": "our DFT code", "known_error": "In our tests on over 100 crystals, our DFT code's and VASP's mean charges of an element differed by 0.01 e in the median, and by about 0.3 e at most, in perchlorates, where our DFT code's match a calculation with all the electrons."}, "notes": ["A Bader charge is not an oxidation state: in a salt it's usually smaller, and in an alloy it also counts how the atoms share the space.", "Our own script averages the atoms' charges, and gives any maximum of the density on a bond between two like atoms of a non-metal or metalloid to those atoms.", "The values leave out spin–orbit coupling.", "The remaining notes are on the crystal's structure and ground state.", "Nearly all the compounds of Cm from which the hull is built are copies of like elements' compounds, so a missing competing phase is likelier than usual.", "The gap in r²SCAN+rVV10 is typically 20 to 30% too narrow, by our tests.", "With spin–orbit coupling a gap in r²SCAN+rVV10 is usually too narrow, so it needn't be nearer the real one than the gap without.", "r²SCAN+rVV10 can choose the wrong magnetic order, or give one to a crystal that really has none."], "values": {"mean_charges_e": {"Cm": 1.84, "Se": -1.14, "Br": -0.7}, "mean_basin_volumes_Å3": {"Cm": 20.4, "Se": 32.4, "Br": 35.3}}, "structure": {"cell": {"a": 6.983, "b": 7.169, "c": 7.144, "beta": 99.73}, "sites": [["Cm", "4e", 0.187, 0.0455, 0.2937], ["Se", "4e", 0.0686, 0.7383, 0.5093], ["Br", "4e", 0.4237, 0.1352, 0.6903]], "relaxed_in": "r²SCAN+rVV10", "starting_structure": "a guess, made by putting other elements into another crystal's structure, with its cell estimated from like compounds, by learned potentials and a fit to DFT's volumes"}, "ground_state": {"method": "r²SCAN+rVV10", "program": "our DFT code", "energy_above_hull_meV_per_atom": 16, "magnetic_order": "antiferromagnetic"}, "run_times": {"this_property": ["Our DFT code, r²SCAN+rVV10 single point with Bader charges (12 atoms, 120 k-points, spin-polarised): 1.9 min on 16 vCPUs (Intel Xeon)."]}}